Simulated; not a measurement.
{"reaction": "AlF3 + SiHCl3 → Al(SiCl3)F2 + HF", "what": "Silylation in the gas: the SiCl3 of SiHCl3 takes the place of F on Al, and that leaves with its H.", "about": "One reaction of two uncharged molecules in the gas. The first is a precursor for atomic layer or chemical vapour deposition, a fragment of one or the product of its earlier exchanges, and the other a co-reactant, etchant, by-product or radical that it may meet. Such reactions run where doses overlap, and are only analogues of those on a surface. The reaction was listed by rule, so the same pair may react faster in another way, and its molecules may never have been made. Each is taken as a monomer, though some, such as BH3 and many of Al's, dimerise. Formulas show which atoms are joined, and no multiple bonds.", "method": {"program": "PySCF 2.15.1, in Gaussian basis sets with density fitting. Elements beyond Kr have scalar-relativistic core potentials, and lighter ones no relativity.", "search": "The learned potential OrbMol-v2 searched each molecule's shapes, conformers and spins. It sought the path from random guesses with the bonds half made, and by drawing the free molecules together, and followed each saddle down on both sides. Isomers of one complex are taken to interconvert freely.", "structures": "The lowest few forms of each molecule and the lowest path's saddles were relaxed in ωB97X-D3(BJ), in def2-TZVP with def2-SVP on C and H. So were that path's intermediates, and the reactants' complex and the deepest one where the potential binds them by over 34 kJ/mol, in one whole spin. That functional also gave the harmonic vibrations (by finite differences), the dipoles, the Mayer bond orders and the Hirshfeld charges, whose free atoms are spherical, spin-restricted Hartree–Fock ones.", "energies": "Single points on those structures in def2-TZVPD, with no counterpoise correction. ωB97M-V is the main method, and each molecule has the spin that is lowest in it. Open shells are unrestricted, and so is a singlet saddle, pair's complex or molecule with a partly filled d shell, where ωB97X-D3(BJ) finds that lower. Those states were tested for stability only in that functional, from which the others start. The d⁰ molecules of Cr, Ru and Os were tested too, unless a doubt says otherwise, but are taken as open shells only where all four functionals prefer that by 8 kJ/mol or more, since exact exchange favours it. Other singlet molecules are restricted and untested. r²SCAN has no exact exchange, and usually puts barriers too low. Spin–orbit coupling is left out, but for the levels of free O, OH and halogen atoms, which are from separate first-order PBE0 runs in our DFT code.", "CCSD(T)": "On restricted Hartree–Fock orbitals with a frozen core, in def2-TZVPP, plus MP2's change on going to def2-QZVPP. It isn't extrapolated to a complete basis. Transition metals' outer s and p shells, and the d shells of Ga to Br and In to I, are correlated in these valence bases with no counterpoise correction, which overbinds their saddles and complexes (by up to 26 kJ/mol, or 39%, in a few tests in MP2).", "thermal_terms": "Ideal gases at 1 bar, of rigid rotors with unscaled harmonic vibrations, each in one conformer. The entropy of modes under about 100 cm⁻¹ is damped by Grimme's formula. All the methods share these terms.", "rates": "Transition-state theory from the free reactants over each saddle, with Eckart's tunnelling. That is in series with their meeting, as hard spheres 5 Å across, and with the products' parting, by detailed balance with such a meeting (or for a single product, with its falling apart at kT/h). They're forward rates, in the limit of high pressure, with any complex in a steady state. An error of 10 kJ/mol changes one eightfold at 300 °C. The shared entropies' error can be tenfold too, and isn't in the spread."}, "known_errors": ["Against measurements on small molecules, ωB97M-V missed three of our five marks. Its reaction enthalpies are off by 7 kJ/mol on average (8%) in 27 cases with no transition metal, which passed, and by 20 (24%) in 14 with one, which missed. Its 16 rates of abstraction are off threefold on average, which passed. Its 12 other rates are off twentyfold, and their changes between like cases by 106%, which missed. The worst are its only two of transition metals: Ti(NMe2)4 with NH3 is ten million times too slow, for no known reason, and Fe(CO)4 with H2, which changes spin, 20,000 times too fast. Its 20 activation energies are off by 7 kJ/mol (42%), which missed. In that order CCSD(T), which lacks that Ti case, is off by 6%, 16%, elevenfold, eightfold and 21%. Four more cases have no calculated rate. Nearly all the rates are of silanes and germanes, and none is of Mo, W, Ru, Rh or Ir, nor of an exchange between centres, a silylation, an addition to an oxo or a transfer of O.", "In 47 random cases with a rate, most of them small, a separate search from other random starts gave one over ten times higher in 1 (2%), by 300,000 times, and over ten times lower in 2.", "DFT refines only the potential's lowest saddle for a stage, unless that fails. "], "molecules": {"AlF3": {"spin": "singlet", "reacting_bonds": ["Al–F 1.64 Å, order 1.15"], "charges_e": ["Al +0.86"], "dipole_D": 0.0, "symmetry_number": 6}, "SiHCl3": {"spin": "singlet", "reacting_bonds": ["H–Si 1.47 Å, order 0.94"], "dipole_D": 0.83, "symmetry_number": 3}, "Al(SiCl3)F2": {"spin": "singlet", "reacting_bonds": ["Al–Si 2.41 Å, order 0.88"], "charges_e": ["Al +0.64"], "dipole_D": 0.38, "symmetry_number": 2}, "HF": {"spin": "singlet", "reacting_bonds": ["H–F 0.93 Å, order 0.97"], "dipole_D": 1.9, "symmetry_number": 1}}, "reaction_enthalpy_at_298_K_kJ_mol": {"ωB97M-V": 174.6, "PW6B95-D3(BJ)": 165.7, "PBE0-D3(BJ)": 154.0, "r²SCAN-D4": 173.7, "CCSD(T)": 176.7, "range": "22.7 kJ/mol, 13% of their mean size", "signs": "agree"}, "of_which_zero_point_kJ_mol": -2.8, "reaction_entropy_at_298_K_J_mol_K": -2.6, "ωB97M-V_reaction_free_energy_at_1_bar_kJ_mol": {"100 °C": 176.4, "200 °C": 177.7, "300 °C": 179.0, "400 °C": 180.4}, "paths": [{"whole_spin": "singlet", "tries": 216, "path": "The lowest found. A lower one may exist.", "stages": [{"saddle_between": "the reactants' complex and the products' complex, by descents in DFT", "imaginary_mode_cm-1": "288i", "enthalpy_over_the_free_reactants_at_298_K_kJ_mol": {"ωB97M-V": 167.8, "PW6B95-D3(BJ)": 158.1, "PBE0-D3(BJ)": 147.0, "r²SCAN-D4": 151.2, "CCSD(T)": 180.8, "range": "33.8 kJ/mol, 21% of their mean size", "signs": "agree"}, "of_which_zero_point_kJ_mol": -1.5, "entropy_at_298_K_J_mol_K": -150.5, "parting": ["Al–F 1.92 Å, order 0.49", "H–Si 2.13 Å, order 0.26"], "forming": ["Al–Si 2.54 Å, order 0.51", "H–F 1.03 Å, order 0.65"], "other_bonds_between_the_two": ["Al–Cl 2.52 Å, order 0.37"], "charge_on_the_first_reactants_atoms_e": -0.16, "structure_Å": "Al 0.00 0.00 0.00; F -1.52 0.50 -0.36; F -0.23 -1.88 0.25; F 1.30 0.07 -1.00; Cl -0.77 0.24 3.99; Si 0.56 0.04 2.48; H 0.02 -1.57 1.20; Cl 0.64 1.93 1.49; Cl 2.40 -0.25 3.28"}], "lowest_complexes_found": [{"what": "the reactants' complex", "enthalpy_over_the_free_reactants_at_298_K_kJ_mol": {"ωB97M-V": -49.2, "PW6B95-D3(BJ)": -51.1, "PBE0-D3(BJ)": -48.6, "r²SCAN-D4": -52.0, "range": "3.4 kJ/mol, 7% of their mean size", "signs": "agree"}, "entropy_at_298_K_J_mol_K": -140.7, "parting": ["Al–F 1.66 Å, order 1.02", "H–Si 1.46 Å, order 0.95"], "forming": ["Al–Si 3.42 Å, order 0.00", "H–F 2.62 Å, order 0.00"], "other_bonds_between_the_two": ["Al–Cl 2.41 Å, order 0.44"], "charge_on_the_first_reactants_atoms_e": -0.29}]}], "rates": {"°C": [100, 200, 300, 400], "log10_rate_constant_cm3_per_molecule_and_s": {"ωB97M-V": [-37.9, -32.8, -29.5, -27.2], "PW6B95-D3(BJ)": [-36.5, -31.8, -28.6, -26.4], "PBE0-D3(BJ)": [-35.0, -30.5, -27.6, -25.5], "r²SCAN-D4": [-35.6, -31.0, -28.0, -25.9], "CCSD(T)": [-39.7, -34.2, -30.7, -28.2], "range": [4.7, 3.7, 3.1, 2.7]}, "ωB97M-V_log10_chance_per_collision": [-28.4, -23.4, -20.1, -17.8], "ωB97M-V_limited_at_300_°C_by": "a saddle", "ωB97M-V_tunnelling_factor_at_the_highest_saddle": [1.0, 1.0, 1.0, 1.0]}, "run_times": ["search over shapes, conformers and spins, with the learned potential OrbMol-v2, 4 runs (2 to 7 atoms): 12 to 20 s each on 4 vCPUs (AMD EPYC).", "ωB97X-D3(BJ) relaxations and vibrations, and single points in four functionals, in PySCF, 2 runs (2 to 4 atoms): 10 to 55 s each on 4 vCPUs (AMD EPYC).", "ωB97X-D3(BJ) relaxations and vibrations, and single points in four functionals, in PySCF, 2 runs (5 to 7 atoms): 83 to 188 s each on 8 vCPUs (AMD EPYC, Intel Xeon).", "search for a reaction's path, with the learned potential OrbMol-v2, 2 runs (9 atoms): 176 to 432 s each on 16 vCPUs (AMD EPYC).", "ωB97X-D3(BJ) saddle search and vibrations, and single points in four functionals, in PySCF (9 atoms): 2,220 s on 8 vCPUs (Intel Xeon).", "ωB97X-D3(BJ) relaxation of a complex, its vibrations, and single points in four functionals, in PySCF (9 atoms): 572 s on 8 vCPUs (Intel Xeon).", "CCSD(T) in a triple-zeta basis, and MP2 in that and a quadruple-zeta one, in PySCF (9 atoms): 1,325 s on 16 vCPUs (Intel Xeon).", "CCSD(T) in a triple-zeta basis, and MP2 in that and a quadruple-zeta one, in PySCF, 3 runs (2 to 5 atoms): 4 to 143 s each on 4 vCPUs (AMD EPYC).", "CCSD(T) in a triple-zeta basis, and MP2 in that and a quadruple-zeta one, in PySCF (7 atoms): 473 s on 8 vCPUs (AMD EPYC)."]}